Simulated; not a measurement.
{"series": "Selective deposition: each precursor on a layer of BuSH [butanethiol] on bare amorphous HfO₂", "what_changes": "the precursor", "about": "These values are gathered from the members' own records, and the series may have further members that aren't given here. A pair of members is compared in the methods that have both. The methods disagree on it if two put it in opposite orders, each by more than any stated margin, and it's otherwise too close to tell if one is within that margin. Signs are counted likewise. A percentage is null where the mean size is within the margin. Agreement between methods doesn't show that they're right.", "quantities": [{"quantity": "the whole precursor's adsorption energy on the full layer, in eV", "methods_and_checks": ["Plane-wave PAW DFT on slabs in the DFT code. Learned potentials proposed the structures, r²SCAN+rVV10 converged them, and any other method is a single point on those. Energies have no zero-point terms. Each member has the fastest of its searched reactions, by transition-state theory at 250 °C and 10 Pa, so the sort can change along the series. A product can fall back until its by-product leaves, or until a further step uses it up, which is assumed to take a second. An H atom that splits off an arriving molecule on a metal is assumed not to return. The layer is one packing in a small periodic cell, on an ideal slab, and a missing molecule repeats in every cell. A real layer has a range of gaps, and boundaries and dirt, and can spread aside to make room. A co-reactant can also change it, as by hydrolysing a silane's remaining ligands. So these numbers don't say whether a real film grows. No barrier in a layer has been checked against a measurement. Forty cases on layers were searched again, from another seed and with twice the effort. In r²SCAN+rVV10, 76 bound states moved by 0.06 eV on average (5% of the binding), and three were lower by 0.2 to 0.9 eV. 126 reactions' tops moved by 0.15 eV (13% of their mean distance from the gas's level): 12 were lower by 0.2 to 1.3 eV, and 14 higher by 0.2 to 1.0. So the fastest rate at 250 °C moved over a hundredfold on 17 of 75 faces. Both searches share their potentials and their rules for sites, and can miss the same path. These are calculated steps on ideal slabs, and no forecast of whether or where a film grows, even where the methods agree. A rule that we built on such steps called 22 of 50 published cases of selective deposition rightly (44%), where always saying “no selectivity” gets 25."], "members": [{"member": "Hf(NMe₂)₄ [tetrakis(dimethylamido)hafnium]", "r²SCAN+rVV10": -3.26, "rev-vdW-DF2": -2.65, "optB88-vdW": -3.09, "HSE06-D3(BJ)": -3.34, "ωB97M-V": -3.61}, {"member": "HfCl₄ [hafnium tetrachloride]", "r²SCAN+rVV10": -2.68, "rev-vdW-DF2": -2.27, "optB88-vdW": -2.5, "HSE06-D3(BJ)": -2.94, "ωB97M-V": -2.94}, {"member": "MoCl₅ [molybdenum pentachloride]", "r²SCAN+rVV10": -2.77, "rev-vdW-DF2": -2.3, "optB88-vdW": -2.55, "HSE06-D3(BJ)": -2.94}, {"member": "MoO₂Cl₂ [dichlorodioxomolybdenum]", "r²SCAN+rVV10": -2.51, "rev-vdW-DF2": -2.09, "optB88-vdW": -2.28, "HSE06-D3(BJ)": -2.63}, {"member": "Ru(EtCp)₂ [bis(ethylcyclopentadienyl)ruthenium]", "r²SCAN+rVV10": -1.7, "rev-vdW-DF2": -1.44, "optB88-vdW": -1.84, "HSE06-D3(BJ)": -1.96, "ωB97M-V": -1.89}, {"member": "Ru(tmm)(CO)₃ [tricarbonyl(trimethylenemethane)ruthenium]", "r²SCAN+rVV10": -1.16, "rev-vdW-DF2": -0.91, "optB88-vdW": -1.22, "HSE06-D3(BJ)": -1.23, "ωB97M-V": -1.18}], "agreement": {"margin": 0.1, "all methods": {"on_each_member's_sign": {"agree": 6, "disagree": 0}, "on_each_pair's_order": {"agree": 14, "disagree": 0, "too_close_to_tell": 1}}, "rev-vdW-DF2 against r²SCAN+rVV10": {"on_each_member's_sign": {"agree": 6, "disagree": 0}, "on_each_pair's_order": {"agree": 14, "disagree": 0, "too_close_to_tell": 1}, "mean_difference": 0.403, "mean_absolute_difference_as_percent_of_the_mean_size": 17.2, "mean_absolute_difference_in_changes_between_members_as_percent_of_their_mean_size": 17.6}, "optB88-vdW against r²SCAN+rVV10": {"on_each_member's_sign": {"agree": 6, "disagree": 0}, "on_each_pair's_order": {"agree": 14, "disagree": 0, "too_close_to_tell": 1}, "mean_difference": 0.1, "mean_absolute_difference_as_percent_of_the_mean_size": 7.1, "mean_absolute_difference_in_changes_between_members_as_percent_of_their_mean_size": 19.5}, "HSE06-D3(BJ) against r²SCAN+rVV10": {"on_each_member's_sign": {"agree": 6, "disagree": 0}, "on_each_pair's_order": {"agree": 14, "disagree": 0, "too_close_to_tell": 1}, "mean_difference": -0.16, "mean_absolute_difference_as_percent_of_the_mean_size": 6.8, "mean_absolute_difference_in_changes_between_members_as_percent_of_their_mean_size": 11.1}, "ωB97M-V against r²SCAN+rVV10": {"on_each_member's_sign": {"agree": 4, "disagree": 0}, "on_each_pair's_order": {"agree": 6, "disagree": 0}, "mean_difference": -0.205, "mean_absolute_difference_as_percent_of_the_mean_size": 9.3, "mean_absolute_difference_in_changes_between_members_as_percent_of_their_mean_size": 14.6}}}, {"quantity": "the energy of the fastest reaction's top on the full layer, from the reactants, in eV", "methods_and_checks": ["Plane-wave PAW DFT on slabs in the DFT code. Learned potentials proposed the structures, r²SCAN+rVV10 converged them, and any other method is a single point on those. Energies have no zero-point terms. Each member has the fastest of its searched reactions, by transition-state theory at 250 °C and 10 Pa, so the sort can change along the series. A product can fall back until its by-product leaves, or until a further step uses it up, which is assumed to take a second. An H atom that splits off an arriving molecule on a metal is assumed not to return. The layer is one packing in a small periodic cell, on an ideal slab, and a missing molecule repeats in every cell. A real layer has a range of gaps, and boundaries and dirt, and can spread aside to make room. A co-reactant can also change it, as by hydrolysing a silane's remaining ligands. So these numbers don't say whether a real film grows. No barrier in a layer has been checked against a measurement. Forty cases on layers were searched again, from another seed and with twice the effort. In r²SCAN+rVV10, 76 bound states moved by 0.06 eV on average (5% of the binding), and three were lower by 0.2 to 0.9 eV. 126 reactions' tops moved by 0.15 eV (13% of their mean distance from the gas's level): 12 were lower by 0.2 to 1.3 eV, and 14 higher by 0.2 to 1.0. So the fastest rate at 250 °C moved over a hundredfold on 17 of 75 faces. Both searches share their potentials and their rules for sites, and can miss the same path. These are calculated steps on ideal slabs, and no forecast of whether or where a film grows, even where the methods agree. A rule that we built on such steps called 22 of 50 published cases of selective deposition rightly (44%), where always saying “no selectivity” gets 25."], "members": [{"member": "Hf(NMe₂)₄ [tetrakis(dimethylamido)hafnium]", "note": "Hf(NMe₂)₄ → Hf(NMe₂)₃* + NMe₂*. Somewhere on its path other bonds changed too, or an inhibitor was pushed up.", "r²SCAN+rVV10": -1.95, "rev-vdW-DF2": -1.51, "optB88-vdW": -1.97, "HSE06-D3(BJ)": -2.06, "ωB97M-V": -2.13}, {"member": "HfCl₄ [hafnium tetrachloride]", "note": "HfCl₄ → HfCl₃* + Cl*. Somewhere on its path other bonds changed too, or an inhibitor was pushed up.", "r²SCAN+rVV10": -1.95, "rev-vdW-DF2": -1.57, "optB88-vdW": -1.81, "HSE06-D3(BJ)": -2.19, "ωB97M-V": -2.14}, {"member": "MoCl₅ [molybdenum pentachloride]", "note": "MoCl₅ → MoCl₄* + Cl*. Its top is a constrained structure, and no saddle. Somewhere on its path other bonds changed too, or an inhibitor was pushed up.", "r²SCAN+rVV10": -2.21, "rev-vdW-DF2": -1.58, "optB88-vdW": -1.89, "HSE06-D3(BJ)": -2.67}, {"member": "MoO₂Cl₂ [dichlorodioxomolybdenum]", "note": "MoO₂Cl₂ → MoO₂Cl* + Cl*. Somewhere on its path other bonds changed too, or an inhibitor was pushed up.", "r²SCAN+rVV10": -1.42, "rev-vdW-DF2": -1.1, "optB88-vdW": -1.27, "HSE06-D3(BJ)": -1.54}, {"member": "Ru(tmm)(CO)₃ [tricarbonyl(trimethylenemethane)ruthenium]", "note": "[C₄H₉S]* + Ru(tmm)(CO)₃ → [C₄H₉S]Ru(tmm)(CO)₂* + CO, where the inhibitor's group is in square brackets.", "r²SCAN+rVV10": 0.6, "rev-vdW-DF2": 0.76, "optB88-vdW": 0.45, "HSE06-D3(BJ)": 0.56, "ωB97M-V": 0.49}], "agreement": {"margin": 0.1, "all methods": {"on_each_member's_sign": {"agree": 5, "disagree": 0}, "on_each_pair's_order": {"agree": 7, "disagree": 1, "too_close_to_tell": 2}}, "rev-vdW-DF2 against r²SCAN+rVV10": {"on_each_member's_sign": {"agree": 5, "disagree": 0}, "on_each_pair's_order": {"agree": 7, "disagree": 0, "too_close_to_tell": 3}, "mean_difference": 0.386, "mean_absolute_difference_as_percent_of_the_mean_size": 23.7, "mean_absolute_difference_in_changes_between_members_as_percent_of_their_mean_size": 17.2}, "optB88-vdW against r²SCAN+rVV10": {"on_each_member's_sign": {"agree": 5, "disagree": 0}, "on_each_pair's_order": {"agree": 7, "disagree": 0, "too_close_to_tell": 3}, "mean_difference": 0.088, "mean_absolute_difference_as_percent_of_the_mean_size": 9.6, "mean_absolute_difference_in_changes_between_members_as_percent_of_their_mean_size": 18.0}, "HSE06-D3(BJ) against r²SCAN+rVV10": {"on_each_member's_sign": {"agree": 5, "disagree": 0}, "on_each_pair's_order": {"agree": 9, "disagree": 0, "too_close_to_tell": 1}, "mean_difference": -0.194, "mean_absolute_difference_as_percent_of_the_mean_size": 11.9, "mean_absolute_difference_in_changes_between_members_as_percent_of_their_mean_size": 15.8}, "ωB97M-V against r²SCAN+rVV10": {"on_each_member's_sign": {"agree": 3, "disagree": 0}, "on_each_pair's_order": {"agree": 2, "disagree": 0, "too_close_to_tell": 1}, "mean_difference": -0.16, "mean_absolute_difference_as_percent_of_the_mean_size": 10.7, "mean_absolute_difference_in_changes_between_members_as_percent_of_their_mean_size": 3.1}}}]}